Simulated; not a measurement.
{"series": "Pairs of Mg on a site of B with a defect on a site of B in zinc-blende BN, at the charge -2", "what_changes": "the partner", "about": "These values are gathered from the members' own records, and the series may have further members that aren't given here. A pair of members is compared in the methods that have both. The methods disagree on it if two put it in opposite orders, each by more than any stated margin, and it's otherwise too close to tell if one is within that margin. Signs are counted likewise. A percentage is null where the mean size is within the margin. Agreement between methods doesn't show that they're right.", "quantities": [{"quantity": "the relaxation volume with the Fermi level tied to the valence band's edge, in Å³", "methods_and_checks": ["Plane-wave PAW DFT, from supercells' stresses, with each method on its own lattice. Against measurements, and as a share of their mean size, HSE06 missed the volumes of 12 dopants in Si, Ge, GaAs and diamond by 20% on average, the pressure shifts of 16 levels in Si, Ge, GaAs and InP by 19%, and the traceless dipoles of 6 defects in Si and diamond by 26%, with every clear sign right. Most of those levels' shifts are largely the band's own. No other host was checked, and so no oxide or nitride."], "members": [{"member": "Be on a site of B", "note": "In the search this pair lay above its separated parts at every Fermi level, so it isn't bound, and would last only while they can't move.", "HSE06": 13.2, "DD-r²SCAN": 13.2, "r²SCAN": 13.4}, {"member": "C on a site of B", "HSE06": 13.9, "DD-r²SCAN": 13.9, "r²SCAN": 14.2}, {"member": "Mg on a site of B", "note": "In the search this pair lay above its separated parts at every Fermi level, so it isn't bound, and would last only while they can't move.", "HSE06": 20.8, "DD-r²SCAN": 20.7, "r²SCAN": 21.1}], "agreement": {"margin": 0.7, "all methods": {"on_each_member's_sign": {"agree": 3, "disagree": 0}, "on_each_pair's_order": {"agree": 2, "disagree": 0, "too_close_to_tell": 1}}, "DD-r²SCAN against HSE06": {"on_each_member's_sign": {"agree": 3, "disagree": 0}, "on_each_pair's_order": {"agree": 2, "disagree": 0, "too_close_to_tell": 1}, "mean_difference": -0.0333, "mean_absolute_difference_as_percent_of_the_mean_size": 0.2, "mean_absolute_difference_in_changes_between_members_as_percent_of_their_mean_size": 1.3}, "r²SCAN against HSE06": {"on_each_member's_sign": {"agree": 3, "disagree": 0}, "on_each_pair's_order": {"agree": 2, "disagree": 0, "too_close_to_tell": 1}, "mean_difference": 0.267, "mean_absolute_difference_as_percent_of_the_mean_size": 1.7, "mean_absolute_difference_in_changes_between_members_as_percent_of_their_mean_size": 1.3}}}]}